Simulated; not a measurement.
{"series": "Substitutional Au at the 1/2⟨111⟩ edge dislocation in bcc elements", "what_changes": "the host", "about": "These values are gathered from the members' own records, and the series may have further members that aren't given here. A pair of members is compared in the methods that have both. The methods disagree on it if two put it in opposite orders, each by more than any stated margin, and it's otherwise too close to tell if one is within that margin. Signs are counted likewise. A percentage is null where the mean size is within the margin. Agreement between methods doesn't show that they're right.", "quantities": [{"quantity": "the binding energy at the best place found, in eV (positive for attraction)", "methods_and_checks": ["Plane-wave PAW DFT, on periodic arrays of dislocations 1 to 4 nm apart. PBEsol relaxed the structures, or RPBE those of Fe, Co and Ni, and the other methods are single points. This kind of calculation narrowly missed its check against measurements. r²SCAN gave 9 of 13 bindings within a factor of 1.5 (median error 18%), while H in Al, N in Fe, O in Ta and Ag in Al were 36 to 70% too weak. Differences between like cases had 13 of 16 signs right, but a median error of 53%, where 50% was allowed. That covers only the hosts Al, Fe, Ni, Cu, Ag, Ta and W."], "members": [{"member": "Nb", "note": "Its record lists doubts.", "PBEsol": 0.0, "r²SCAN": 0.0, "RPBE": 0.01}, {"member": "Mo", "PBEsol": 1.05, "r²SCAN": 1.09, "RPBE": 1.08}, {"member": "Ta", "PBEsol": 0.13, "r²SCAN": 0.15, "RPBE": 0.15}, {"member": "W", "PBEsol": 1.42, "r²SCAN": 1.56, "RPBE": 1.47}], "agreement": {"margin": 0.03, "all methods": {"on_each_member's_sign": {"agree": 3, "disagree": 0, "too_close_to_tell": 1}, "on_each_pair's_order": {"agree": 6, "disagree": 0}}, "r²SCAN against PBEsol": {"on_each_member's_sign": {"agree": 3, "disagree": 0, "too_close_to_tell": 1}, "on_each_pair's_order": {"agree": 6, "disagree": 0}, "mean_difference": 0.05, "mean_absolute_difference_as_percent_of_the_mean_size": 7.7, "mean_absolute_difference_in_changes_between_members_as_percent_of_their_mean_size": 8.5}, "RPBE against PBEsol": {"on_each_member's_sign": {"agree": 3, "disagree": 0, "too_close_to_tell": 1}, "on_each_pair's_order": {"agree": 6, "disagree": 0}, "mean_difference": 0.0275, "mean_absolute_difference_as_percent_of_the_mean_size": 4.2, "mean_absolute_difference_in_changes_between_members_as_percent_of_their_mean_size": 2.5}}}]}